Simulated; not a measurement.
{"formula": "Ga4B6O15", "space_group": "R3", "property": "infrared spectrum", "method": {"name": "r²SCAN, from the harmonic vibrations at Γ and the Born charges", "program": "dft", "known_error": "In our tests of r²SCAN on 200 measured infrared and Raman lines of 41 crystals, half of the frequencies were within 1.6% and nine in ten within 7%, soft ones worst, but no intensity was compared with a measurement."}, "notes": ["By symmetry, the optical modes are 24A + 24E, seen in both Raman and infrared spectra.", "Only a few kinds of bond are examined in naming a mode's motion, so it may also stretch others.", "The lines are at their harmonic, transverse frequencies. Stability away from Γ wasn't calculated. Intensities are areas, averaged over directions and for a mole of the formula as it's written. A relative one has the largest as 100. Brackets give the direction of the field that is absorbed. Only the main shares of the kinetic energy are given.", "The remaining notes are on the crystal's structure and ground state.", "The gap in r²SCAN is typically 20 to 30% too narrow, by our tests."], "caution": "Some of these results are doubtful; see the notes after them.", "values": {"infrared_active_lines": 48, "strongest_line_cm-1": 1231, "its_intensity_km_per_mol": 4193, "total_intensity_km_per_mol": 22224, "highest_polar_longitudinal_frequency_cm-1": 1462, "lines": [{"frequency_cm-1": 144, "symmetry": "E (⊥ c)", "relative_intensity": 0, "raman_active": true, "kinetic_energy": "Ga 62%, O 31%"}, {"frequency_cm-1": 150, "symmetry": "A (∥ c)", "relative_intensity": 0, "raman_active": true, "kinetic_energy": "O 74%, B 19%", "motion": "shifts B₂O₅ groups"}, {"frequency_cm-1": 156, "symmetry": "A (∥ c)", "relative_intensity": 0, "raman_active": true, "kinetic_energy": "Ga 84%"}, {"frequency_cm-1": 169, "symmetry": "E (⊥ c)", "relative_intensity": 1, "raman_active": true, "kinetic_energy": "O 57%, Ga 34%"}, {"frequency_cm-1": 177, "symmetry": "A (∥ c)", "relative_intensity": 0, "raman_active": true, "kinetic_energy": "Ga 88%"}, {"frequency_cm-1": 211, "symmetry": "E (⊥ c)", "relative_intensity": 1, "raman_active": true, "kinetic_energy": "O 76%"}, {"frequency_cm-1": 223, "symmetry": "A (∥ c)", "relative_intensity": 0, "raman_active": true, "kinetic_energy": "O 83%"}, {"frequency_cm-1": 238, "symmetry": "E (⊥ c)", "relative_intensity": 0, "raman_active": true, "kinetic_energy": "Ga 63%, O 33%"}, {"frequency_cm-1": 242, "symmetry": "A (∥ c)", "relative_intensity": 0, "raman_active": true, "kinetic_energy": "Ga 47%, O 46%"}, {"frequency_cm-1": 256, "symmetry": "E (⊥ c)", "relative_intensity": 0, "raman_active": true, "kinetic_energy": "O 61%, Ga 35%"}, {"frequency_cm-1": 278, "symmetry": "E (⊥ c)", "relative_intensity": 16, "raman_active": true, "kinetic_energy": "O 71%, Ga 22%"}, {"frequency_cm-1": 281, "symmetry": "A (∥ c)", "relative_intensity": 0, "raman_active": true, "kinetic_energy": "O 71%, Ga 28%", "motion": "bends B₂O₅ groups"}, {"frequency_cm-1": 286, "symmetry": "A (∥ c)", "relative_intensity": 11, "raman_active": true, "kinetic_energy": "O 70%, Ga 22%"}, {"frequency_cm-1": 307, "symmetry": "E (⊥ c)", "relative_intensity": 2, "raman_active": true, "kinetic_energy": "O 57%, Ga 33%"}, {"frequency_cm-1": 320, "symmetry": "A (∥ c)", "relative_intensity": 0, "raman_active": true, "kinetic_energy": "O 74%, Ga 21%"}, {"frequency_cm-1": 328, "symmetry": "E (⊥ c)", "relative_intensity": 3, "raman_active": true, "kinetic_energy": "O 64%, Ga 25%"}, {"frequency_cm-1": 349, "symmetry": "A (∥ c)", "relative_intensity": 3, "raman_active": true, "kinetic_energy": "O 72%, B 21%", "motion": "shifts B₂O₅ groups"}, {"frequency_cm-1": 359, "symmetry": "E (⊥ c)", "relative_intensity": 26, "raman_active": true, "kinetic_energy": "O 63%, Ga 30%", "motion": "stretches Ga–O"}, {"frequency_cm-1": 383, "symmetry": "A (∥ c)", "relative_intensity": 13, "raman_active": true, "kinetic_energy": "O 68%, Ga 17%, B 16%", "motion": "stretches Ga–O"}, {"frequency_cm-1": 384, "symmetry": "E (⊥ c)", "relative_intensity": 0, "raman_active": true, "kinetic_energy": "O 88%", "motion": "bends B₂O₅ groups"}, {"frequency_cm-1": 402, "symmetry": "E (⊥ c)", "relative_intensity": 0, "raman_active": true, "kinetic_energy": "O 81%"}, {"frequency_cm-1": 449, "symmetry": "A (∥ c)", "relative_intensity": 0, "raman_active": true, "kinetic_energy": "O 90%", "motion": "stretches Ga–O"}, {"frequency_cm-1": 490, "symmetry": "E (⊥ c)", "relative_intensity": 4, "raman_active": true, "kinetic_energy": "O 75%, B 16%", "motion": "stretches Ga–O"}, {"frequency_cm-1": 493, "symmetry": "A (∥ c)", "relative_intensity": 5, "raman_active": true, "kinetic_energy": "O 78%, B 18%", "motion": "stretches Ga–O"}, {"frequency_cm-1": 526, "symmetry": "A (∥ c)", "relative_intensity": 0, "raman_active": true, "kinetic_energy": "O 87%", "motion": "bends B₂O₅ groups"}, {"frequency_cm-1": 537, "symmetry": "E (⊥ c)", "relative_intensity": 2, "raman_active": true, "kinetic_energy": "O 84%", "motion": "bends B₂O₅ groups"}, {"frequency_cm-1": 584, "symmetry": "A (∥ c)", "relative_intensity": 1, "raman_active": true, "kinetic_energy": "O 82%", "motion": "bends B₂O₅ groups"}, {"frequency_cm-1": 586, "symmetry": "E (⊥ c)", "relative_intensity": 0, "raman_active": true, "kinetic_energy": "O 78%, B 21%", "motion": "bends B₂O₅ groups"}, {"frequency_cm-1": 654, "symmetry": "A (∥ c)", "relative_intensity": 0, "raman_active": true, "kinetic_energy": "B 67%, O 33%", "motion": "bends B₂O₅ groups"}, {"frequency_cm-1": 659, "symmetry": "E (⊥ c)", "relative_intensity": 15, "raman_active": true, "kinetic_energy": "O 52%, B 47%", "motion": "bends B₂O₅ groups"}, {"frequency_cm-1": 669, "symmetry": "E (⊥ c)", "relative_intensity": 2, "raman_active": true, "kinetic_energy": "O 54%, B 45%", "motion": "bends B₂O₅ groups"}, {"frequency_cm-1": 679, "symmetry": "A (∥ c)", "relative_intensity": 13, "raman_active": true, "kinetic_energy": "O 79%, B 18%", "motion": "bends B₂O₅ groups"}, {"frequency_cm-1": 705, "symmetry": "E (⊥ c)", "relative_intensity": 18, "raman_active": true, "kinetic_energy": "O 52%, B 48%", "motion": "bends B₂O₅ groups"}, {"frequency_cm-1": 726, "symmetry": "A (∥ c)", "relative_intensity": 0, "raman_active": true, "kinetic_energy": "O 70%, B 29%", "motion": "bends B₂O₅ groups"}, {"frequency_cm-1": 728, "symmetry": "E (⊥ c)", "relative_intensity": 10, "raman_active": true, "kinetic_energy": "O 78%, B 21%", "motion": "bends B₂O₅ groups"}, {"frequency_cm-1": 740, "symmetry": "A (∥ c)", "relative_intensity": 2, "raman_active": true, "kinetic_energy": "O 57%, B 43%", "motion": "bends B₂O₅ groups"}, {"frequency_cm-1": 887, "symmetry": "E (⊥ c)", "relative_intensity": 1, "raman_active": true, "kinetic_energy": "O 90%", "motion": "stretches B–O symmetrically"}, {"frequency_cm-1": 889, "symmetry": "A (∥ c)", "relative_intensity": 1, "raman_active": true, "kinetic_energy": "O 89%", "motion": "stretches B–O symmetrically"}, {"frequency_cm-1": 996, "symmetry": "A (∥ c)", "relative_intensity": 21, "raman_active": true, "kinetic_energy": "O 91%", "motion": "stretches B–O symmetrically"}, {"frequency_cm-1": 1023, "symmetry": "E (⊥ c)", "relative_intensity": 1, "raman_active": true, "kinetic_energy": "O 95%", "motion": "stretches B–O symmetrically"}, {"frequency_cm-1": 1217, "symmetry": "A (∥ c)", "relative_intensity": 37, "raman_active": true, "kinetic_energy": "B 67%, O 33%", "motion": "stretches B–O antisymmetrically"}, {"frequency_cm-1": 1218, "symmetry": "E (⊥ c)", "relative_intensity": 23, "raman_active": true, "kinetic_energy": "B 60%, O 40%", "motion": "stretches B–O"}, {"frequency_cm-1": 1231, "symmetry": "A (∥ c)", "relative_intensity": 100, "raman_active": true, "kinetic_energy": "B 68%, O 32%", "motion": "stretches B–O antisymmetrically"}, {"frequency_cm-1": 1248, "symmetry": "E (⊥ c)", "relative_intensity": 91, "raman_active": true, "kinetic_energy": "B 74%, O 25%", "motion": "stretches B–O antisymmetrically"}, {"frequency_cm-1": 1322, "symmetry": "E (⊥ c)", "relative_intensity": 6, "raman_active": true, "kinetic_energy": "B 76%, O 23%", "motion": "stretches B–O"}, {"frequency_cm-1": 1341, "symmetry": "E (⊥ c)", "relative_intensity": 69, "raman_active": true, "kinetic_energy": "B 70%, O 30%", "motion": "stretches B–O antisymmetrically"}, {"frequency_cm-1": 1356, "symmetry": "A (∥ c)", "relative_intensity": 18, "raman_active": true, "kinetic_energy": "B 74%, O 26%", "motion": "stretches B–O"}, {"frequency_cm-1": 1393, "symmetry": "A (∥ c)", "relative_intensity": 9, "raman_active": true, "kinetic_energy": "B 70%, O 30%", "motion": "stretches B–O"}]}, "structure": {"cell": {"a": 11.854, "c": 6.572}, "sites": [["Ga", "3a", 0, 0, 0], ["Ga", "9b", 0.0283, 0.7707, 0.0593], ["B", "9b", 0.1832, 0.0448, 0.3174], ["B", "9b", 0.1953, 0.725, 0.3241], ["O", "9b", 0.0538, 0.1528, 0.1888], ["O", "9b", 0.0717, 0.6842, 0.2629], ["O", "9b", 0.1542, 0.1201, 0.8558], ["O", "9b", 0.1614, 0.0337, 0.5264], ["O", "9b", 0.1779, 0.7968, 0.9006]], "relaxed_in": "r²SCAN", "starting_structure": "a guess, made by putting other elements into another crystal's structure, and relaxing or resizing it with learned potentials"}, "ground_state": {"method": "r²SCAN", "program": "dft", "energy_above_hull_meV_per_atom": 29, "magnetic_order": "none"}, "notes_on_the_results": {"notes": ["The second strongest line, at 1248 cm⁻¹, is 91% as strong as the strongest, so a small error could make them change places.", "The Born charges, as means over directions and each element's atoms, are 3.20 for Ga, 2.29 for B and −1.77 for O. A line's dipole needn't follow from the mean Born charges, since their principal values run from 0.92 to 3.34 for B and from −3.01 to −0.63 for O."]}, "run_times": {"this_property": ["r²SCAN DFPT Γ-point phonons, permittivity and Born charges with their ground state (25 atoms, 32 k-points, further k-points of its own for the field's response): 28 s on 16 vCPUs (AMD EPYC)."]}}